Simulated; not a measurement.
{"reaction": "AlH(CH3)2 + H → Al(CH3)2 + H2", "what": "Abstraction in the gas: H takes H from Al.", "about": "One reaction of two uncharged molecules in the gas. The first is a precursor for atomic layer or chemical vapour deposition, a fragment of one or the product of its earlier exchanges, and the other a co-reactant, etchant, by-product or radical that it may meet. Such reactions run where doses overlap, and are only analogues of those on a surface. The reaction was listed by rule, so the same pair may react faster in another way, and its molecules may never have been made. Each is taken as a monomer, though some, such as BH3 and many of Al's, dimerise. Formulas show which atoms are joined, and no multiple bonds.", "method": {"program": "PySCF 2.15.1, in Gaussian basis sets with density fitting. Elements beyond Kr have scalar-relativistic core potentials, and lighter ones no relativity.", "search": "The learned potential OrbMol-v2 searched each molecule's shapes, conformers and spins. It sought the path from random guesses with the bonds half made, and by drawing the free molecules together, and followed each saddle down on both sides. Isomers of one complex are taken to interconvert freely.", "structures": "The lowest few forms of each molecule and the lowest path's saddles were relaxed in ωB97X-D3(BJ), in def2-TZVP with def2-SVP on C and H. So were that path's intermediates, and the reactants' complex and the deepest one where the potential binds them by over 34 kJ/mol, in one whole spin. That functional also gave the harmonic vibrations (by finite differences), the dipoles, the Mayer bond orders and the Hirshfeld charges, whose free atoms are spherical, spin-restricted Hartree–Fock ones.", "energies": "Single points on those structures in def2-TZVPD, with no counterpoise correction. ωB97M-V is the main method, and each molecule has the spin that is lowest in it. Open shells are unrestricted, and so is a singlet saddle, pair's complex or molecule with a partly filled d shell, where ωB97X-D3(BJ) finds that lower. Those states were tested for stability only in that functional, from which the others start. The d⁰ molecules of Cr, Ru and Os were tested too, unless a doubt says otherwise, but are taken as open shells only where all four functionals prefer that by 8 kJ/mol or more, since exact exchange favours it. Other singlet molecules are restricted and untested. r²SCAN has no exact exchange, and usually puts barriers too low. Spin–orbit coupling is left out, but for the levels of free O, OH and halogen atoms, which are from separate first-order PBE0 runs in our DFT code.", "CCSD(T)": "On restricted Hartree–Fock orbitals with a frozen core, in def2-TZVPP, plus MP2's change on going to def2-QZVPP. It isn't extrapolated to a complete basis. Transition metals' outer s and p shells, and the d shells of Ga to Br and In to I, are correlated in these valence bases with no counterpoise correction, which overbinds their saddles and complexes (by up to 26 kJ/mol, or 39%, in a few tests in MP2).", "thermal_terms": "Ideal gases at 1 bar, of rigid rotors with unscaled harmonic vibrations, each in one conformer. The entropy of modes under about 100 cm⁻¹ is damped by Grimme's formula. All the methods share these terms.", "rates": "Transition-state theory from the free reactants over each saddle, with Eckart's tunnelling. That is in series with their meeting, as hard spheres 5 Å across, and with the products' parting, by detailed balance with such a meeting (or for a single product, with its falling apart at kT/h). They're forward rates, in the limit of high pressure, with any complex in a steady state. An error of 10 kJ/mol changes one eightfold at 300 °C. The shared entropies' error can be tenfold too, and isn't in the spread."}, "known_errors": ["Against measurements on small molecules, ωB97M-V missed three of our five marks. Its reaction enthalpies are off by 7 kJ/mol on average (8%) in 27 cases with no transition metal, which passed, and by 20 (24%) in 14 with one, which missed. Its 16 rates of abstraction are off threefold on average, which passed. Its 12 other rates are off twentyfold, and their changes between like cases by 106%, which missed. The worst are its only two of transition metals: Ti(NMe2)4 with NH3 is ten million times too slow, for no known reason, and Fe(CO)4 with H2, which changes spin, 20,000 times too fast. Its 20 activation energies are off by 7 kJ/mol (42%), which missed. In that order CCSD(T), which lacks that Ti case, is off by 6%, 16%, elevenfold, eightfold and 21%. Four more cases have no calculated rate. Nearly all the rates are of silanes and germanes, and none is of Mo, W, Ru, Rh or Ir, nor of an exchange between centres, a silylation, an addition to an oxo or a transfer of O.", "In 47 random cases with a rate, most of them small, a separate search from other random starts gave one over ten times higher in 1 (2%), by 300,000 times, and over ten times lower in 2.", "DFT refines only the potential's lowest saddle for a stage, unless that fails. "], "molecules": {"AlH(CH3)2": {"spin": "singlet", "reacting_bonds": ["Al–H 1.59 Å, order 0.94"], "charges_e": ["Al +0.55"], "dipole_D": 0.75, "symmetry_number": 2}, "H": {"spin": "doublet", "dipole_D": 0.0, "symmetry_number": 1}, "Al(CH3)2": {"spin": "doublet", "charges_e": ["Al +0.37"], "dipole_D": 0.54, "symmetry_number": 2}, "H2": {"spin": "singlet", "reacting_bonds": ["H–H 0.76 Å, order 1.00"], "dipole_D": 0.0, "symmetry_number": 2}}, "reaction_enthalpy_at_298_K_kJ_mol": {"ωB97M-V": -67.7, "PW6B95-D3(BJ)": -80.9, "PBE0-D3(BJ)": -79.0, "r²SCAN-D4": -87.8, "CCSD(T)": -77.1, "range": "20.1 kJ/mol, 26% of their mean size", "signs": "agree"}, "of_which_zero_point_kJ_mol": 7.3, "reaction_entropy_at_298_K_J_mol_K": 9.9, "ωB97M-V_reaction_free_energy_at_1_bar_kJ_mol": {"100 °C": -71.5, "200 °C": -72.6, "300 °C": -73.6, "400 °C": -74.6}, "paths": [{"whole_spin": "doublet", "tries": 264, "path": "The lowest found. A lower one may exist.", "stages": [{"saddle_between": "the reactants' complex and the products' complex, by descents in DFT", "imaginary_mode_cm-1": "440i", "enthalpy_over_the_free_reactants_at_298_K_kJ_mol": {"ωB97M-V": -36.5, "PW6B95-D3(BJ)": -45.0, "PBE0-D3(BJ)": -52.8, "r²SCAN-D4": -65.2, "CCSD(T)": -36.3, "range": "28.9 kJ/mol, 61% of their mean size", "signs": "agree"}, "of_which_zero_point_kJ_mol": 15.3, "entropy_at_298_K_J_mol_K": -111.4, "parting": ["Al–H 1.82 Å, order 0.44"], "forming": ["H–H 0.96 Å, order 0.42"], "other_bonds_between_the_two": ["Al–H 1.71 Å, order 0.55"], "charge_on_the_first_reactants_atoms_e": 0.01, "spin_on_them": 0.83, "structure_Å": "Al 0.00 0.00 0.00; C -0.79 -0.17 1.77; H -0.37 0.57 2.48; H -0.62 -1.17 2.21; H -1.88 0.00 1.74; C 1.73 -0.56 -0.71; H 2.00 -1.57 -0.37; H 2.54 0.12 -0.38; H 1.73 -0.56 -1.81; H -1.25 -0.62 -1.17; H -1.15 0.33 -1.22"}], "lowest_complexes_found": [{"what": "the reactants' complex", "enthalpy_over_the_free_reactants_at_298_K_kJ_mol": {"ωB97M-V": -39.3, "PW6B95-D3(BJ)": -45.0, "PBE0-D3(BJ)": -50.4, "r²SCAN-D4": -61.7, "range": "22.4 kJ/mol, 46% of their mean size", "signs": "agree"}, "entropy_at_298_K_J_mol_K": -108.5, "parting": ["Al–H 1.71 Å, order 0.62"], "forming": ["H–H 1.32 Å, order 0.21"], "other_bonds_between_the_two": ["Al–H 1.71 Å, order 0.62"], "charge_on_the_first_reactants_atoms_e": 0.04, "spin_on_them": 0.69}]}], "rates": {"°C": [100, 200, 300, 400], "log10_rate_constant_cm3_per_molecule_and_s": {"ωB97M-V": [-8.7, -8.7, -8.8, -9.1], "PW6B95-D3(BJ)": [-8.7, -8.6, -8.6, -8.7], "PBE0-D3(BJ)": [-8.7, -8.6, -8.6, -8.6], "r²SCAN-D4": [-8.7, -8.6, -8.6, -8.5], "CCSD(T)": [-8.7, -8.7, -8.9, -9.1], "range": [0.0, 0.1, 0.3, 0.6]}, "ωB97M-V_log10_chance_per_collision": [0.0, -0.1, -0.3, -0.5], "ωB97M-V_limited_at_300_°C_by": "the reactants' meeting, so this is only a ceiling, and the need to line up can make the real rate far lower", "ωB97M-V_tunnelling_factor_at_the_highest_saddle": [1.0, 1.0, 1.0, 1.0]}, "doubts": ["Some of these results are doubtful; see the notes after them."], "notes_on_the_results": {"doubts": ["Its highest saddle lies below the free reactants in electronic energy, where transition-state theory overstates the rate. No barrier was sought on the way into the complex before it."]}, "run_times": ["search over shapes, conformers and spins, with the learned potential OrbMol-v2, 3 runs (2 to 10 atoms): 12 to 23 s each on 4 vCPUs (AMD EPYC, Intel Xeon).", "ωB97X-D3(BJ) relaxations and vibrations, and single points in four functionals, in PySCF, 4 runs (1 to 10 atoms): 3 to 219 s each on 4 vCPUs (AMD EPYC).", "search for a reaction's path, with the learned potential OrbMol-v2, 2 runs (11 atoms): 224 to 523 s each on 16 vCPUs (AMD EPYC).", "ωB97X-D3(BJ) saddle search and vibrations, and single points in four functionals, in PySCF (11 atoms): 533 s on 4 vCPUs (AMD EPYC).", "ωB97X-D3(BJ) relaxation of a complex, its vibrations, and single points in four functionals, in PySCF (11 atoms): 284 s on 4 vCPUs (AMD EPYC).", "CCSD(T) in a triple-zeta basis, and MP2 in that and a quadruple-zeta one, in PySCF, 2 runs (9 to 11 atoms): 197 to 289 s each on 8 vCPUs (AMD EPYC).", "CCSD(T) in a triple-zeta basis, and MP2 in that and a quadruple-zeta one, in PySCF, 3 runs (1 to 10 atoms): 2 to 158 s each on 4 vCPUs (AMD EPYC)."]}